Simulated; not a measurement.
{"formula": "EuPtH6", "space_group": "R-3m", "property": "Bader charges", "method": {"name": "r²SCAN, with Bader's analysis of the density", "program": "our DFT code", "known_error": "In our tests on over 100 crystals, our DFT code's and VASP's mean charges of an element differed by 0.01 e in the median, and by about 0.3 e at most, in perchlorates, where our DFT code's match a calculation with all the electrons."}, "notes": ["A Bader charge is not an oxidation state: in a salt it's usually smaller, and in an alloy it also counts how the atoms share the space.", "Our own script averages the atoms' charges, and gives any maximum of the density on a bond between two like atoms of a non-metal or metalloid to those atoms.", "Electrons between the atoms, as in an electride, count as an atom's unless the density has a maximum there.", "The values leave out spin–orbit coupling.", "The remaining notes are on the crystal's structure and ground state.", "r²SCAN can make the volume of a compound of divalent Eu 5% too small.", "r²SCAN can choose the wrong magnetic order in a metal."], "caution": "The crystal's structure or ground state is in some doubt; see the notes after the results.", "structure": {"cell": {"a": 4.742, "c": 12.27}, "sites": [["Eu", "3a", 0, 0, 0], ["Pt", "3b", 0, 0, 0.5], ["H", "18h", 0.165, 0.835, 0.4255]], "relaxed_in": "r²SCAN", "starting_structure": "a guess, made by putting other elements into another crystal's structure, and relaxing or resizing it with learned potentials"}, "values": {"mean_charges_e": {"Eu": 1.6, "Pt": 0.02, "H": -0.27}, "mean_basin_volumes_Å3": {"Eu": 19.6, "Pt": 20.0, "H": 6.7}}, "ground_state": {"method": "r²SCAN", "program": "our DFT code", "energy_above_hull_meV_per_atom": 0, "magnetic_order": "ferromagnetic", "kind_of_order_is_decided_in_this_method": false}, "notes_on_the_results": {"notes": ["The remaining notes are on the crystal's structure and ground state.", "The magnetic order is undecided, since the lowest states are too close to rank with confidence.", "r²SCAN puts europium's filled 4f states too high, which often closes a gap, and then makes its magnetic order unreliable. In that functional the crystal's electrons nearly fill whole bands, so the real one may well be a semiconductor.", "Spin–orbit coupling takes the ground state's density of states at the Fermi level from 0.04 to 0.23 per eV per atom."]}, "run_times": {"this_property": ["Our DFT code, r²SCAN single point with Bader charges (8 atoms, 1,296 k-points, spin-polarised): 8 s on 16 vCPUs (AMD EPYC)."]}}